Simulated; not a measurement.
{"formula": "MgZr4Te8", "space_group": "C2/m", "property": "plasma frequency and Fermi velocity", "method": {"name": "r²SCAN+rVV10", "program": "The DFT code and BoltzTraP2 26.3.1", "known_error": "In our tests on 28 metals, its plasma frequencies missed the measured ones by 13% in the median and were mostly too high, most of all in the magnets Fe and FeSn, at 1.7 and 2.6 times the measured."}, "notes": ["BoltzTraP2 interpolated the bands from 433 irreducible k-points. The sums over the Fermi surface are at 300 K, without spin–orbit coupling. The plasma frequency is Drude's, unscreened. All electrons are taken to have one mean free path λ, which isn't calculated. Correlations that make electrons heavier are left out."], "structure": {"cell": {"a": 13.832, "b": 8.001, "c": 9.744, "beta": 134.85}, "sites": [["Mg", "2a", 0, 0, 0], ["Zr", "4h", 0, 0.2624, 0.5], ["Zr", "4i", 0.2549, 0, 0.5011], ["Te", "4i", 0.0436, 0, 0.7498], ["Te", "4i", 0.452, 0, 0.2353], ["Te", "8j", 0.2059, 0.2553, 0.2408]], "relaxed_in": "r²SCAN+rVV10", "starting_structure": "a guess, made by putting other elements into another crystal's structure, and relaxing or resizing it with learned potentials"}, "values": {"plasma_frequency_eV": 2.86, "rms_fermi_velocity_1e5_m_per_s": 4.9, "resistivity_times_mean_free_path_1e-16_ohm_m2": 30.3, "lowest_plasma_frequency_eV": 1.06, "highest_plasma_frequency_eV": 3.45, "resistivity_times_mean_free_path_along_best_axis_1e-16_ohm_m2": 21.1, "resistivity_times_mean_free_path_along_worst_axis_1e-16_ohm_m2": 215}, "ground_state": {"method": "r²SCAN+rVV10", "program": "dft", "energy_above_hull_meV_per_atom": 4, "magnetic_order": "none"}, "notes_on_the_results": {"notes": ["The plasma frequency is 3.45 eV along a, 3.41 along b and 1.06 normal to the ab plane, with a root mean square of 2.86. On their own k-mesh, these sums have 0.39 states per eV and atom at the Fermi level.", "The resistivity times λ is 21.1 × 10⁻¹⁶ Ω m² along a, 21.3 along b and 215 normal to the ab plane, with a harmonic mean of 30.3."]}, "run_times": {"this_property": ["r²SCAN+rVV10 single point with band energies, 5 runs (13 atoms, 5×5×5 k-mesh): from 13 s (bands at 60 k-points) to 39 s (bands at 433 k-points) on 16 vCPUs (AMD EPYC), summing to 2.0 min.", "BoltzTraP2, band interpolation and Boltzmann transport, 3 runs (13 atoms, 7 bands): from 3 s (60 irreducible k-points) to 3 s (433 irreducible k-points) on 4 vCPUs (Intel Xeon), summing to 9 s.", "Together these used 33 vCPU-minutes."]}}